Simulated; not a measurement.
{"formula": "Fr4TiSe4", "space_group": "I-42m", "property": "band gap", "method": {"name": "HSE06, without phonons or spin–orbit coupling, but for the values that name the coupling", "program": "dft", "known_error": "In our tests on 150 semiconductors to which it gave 1 to 4 eV, HSE06 missed the measured gap by 0.3 eV on average, and was up to about 1 eV too narrow in ionic ones."}, "notes": ["The change that spin–orbit coupling makes to the gap is from HSE06 made self-consistent with it.", "In our tests on 16 gaps under 4 eV, HSE06 with the coupling was 0.2 eV narrower than measured on average, and it can be 1 eV narrower in an ionic crystal.", "Coordinates of k are in the reciprocal axes of the conventional cell.", "The remaining notes are on the crystal's structure and ground state.", "Nearly all the compounds of Fr from which the hull is built are copies of like elements' compounds, so a missing competing phase is likelier than usual."], "values": {"band_gap_eV": 3.08, "gap_type": "direct", "valence_top_at": "zone-boundary point k = (0, 0, 1)", "conduction_bottom_at": "zone-boundary point k = (0, 0, 1)", "least_direct_gap_eV": 3.08, "band_gap_with_spin_orbit_eV": 2.95, "least_direct_gap_with_spin_orbit_eV": 2.95}, "structure": {"cell": {"a": 7.26, "c": 14.431}, "sites": [["Fr", "8i", 0.1948, 0.1948, 0.3547], ["Ti", "2a", 0, 0, 0], ["Se", "8i", 0.1899, 0.1899, 0.0974]], "relaxed_in": "r²SCAN+rVV10", "starting_structure": "a guess, made by putting other elements into another crystal's structure, with its cell estimated from like compounds, by learned potentials and a fit to DFT's volumes"}, "ground_state": {"method": "r²SCAN+rVV10", "program": "dft", "energy_above_hull_meV_per_atom": 0, "band_gap_eV": 2.4, "band_gap_with_spin_orbit_eV": 2.29, "magnetic_order": "none"}, "notes_on_the_results": {"notes": ["The valence bands are as high at Γ, to within 0.01 eV."]}, "run_times": {"this_property": ["HSE06 single point with band energies, 2 runs (9 atoms, bands at 2 k-points): 22 s (16 k-points) and 34 s (32 k-points) on 32 vCPUs (Intel Xeon).", "HSE06+SOC single point with band energies (9 atoms, 16 k-points, bands at 2 k-points): 16 min on 32 vCPUs (Intel Xeon).", "Together these used 9.0 vCPU-hours."]}}